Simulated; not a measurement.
{"reaction": "TiF4 + AlH(CH3)2 → TiHF3 + Al(CH3)2F", "what": "Exchange of ligands in the gas: F on Ti changes places with H on the Al of AlH(CH3)2.", "about": "One reaction of two uncharged molecules in the gas. The first is a precursor for atomic layer or chemical vapour deposition, a fragment of one or the product of its earlier exchanges, and the other a co-reactant, etchant, by-product or radical that it may meet. Such reactions run where doses overlap, and are only analogues of those on a surface. The reaction was listed by rule, so the same pair may react faster in another way, and its molecules may never have been made. Each is taken as a monomer, though some, such as BH3 and many of Al's, dimerise. Formulas show which atoms are joined, and no multiple bonds.", "method": {"program": "PySCF 2.15.1, in Gaussian basis sets with density fitting. Elements beyond Kr have scalar-relativistic core potentials, and lighter ones no relativity.", "search": "The learned potential OrbMol-v2 searched each molecule's shapes, conformers and spins. It sought the path from random guesses with the bonds half made, and by drawing the free molecules together, and followed each saddle down on both sides. Isomers of one complex are taken to interconvert freely.", "structures": "The lowest few forms of each molecule and the lowest path's saddles were relaxed in ωB97X-D3(BJ), in def2-TZVP with def2-SVP on C and H. So were that path's intermediates, and the reactants' complex and the deepest one where the potential binds them by over 34 kJ/mol, in one whole spin. That functional also gave the harmonic vibrations (by finite differences), the dipoles, the Mayer bond orders and the Hirshfeld charges, whose free atoms are spherical, spin-restricted Hartree–Fock ones.", "energies": "Single points on those structures in def2-TZVPD, with no counterpoise correction. ωB97M-V is the main method, and each molecule has the spin that is lowest in it. Open shells are unrestricted, and so is a singlet saddle, pair's complex or molecule with a partly filled d shell, where ωB97X-D3(BJ) finds that lower. Those states were tested for stability only in that functional, from which the others start. The d⁰ molecules of Cr, Ru and Os were tested too, unless a doubt says otherwise, but are taken as open shells only where all four functionals prefer that by 8 kJ/mol or more, since exact exchange favours it. Other singlet molecules are restricted and untested. r²SCAN has no exact exchange, and usually puts barriers too low. Spin–orbit coupling is left out, but for the levels of free O, OH and halogen atoms, which are from separate first-order PBE0 runs in our DFT code.", "CCSD(T)": "On restricted Hartree–Fock orbitals with a frozen core, in def2-TZVPP, plus MP2's change on going to def2-QZVPP. It isn't extrapolated to a complete basis. Transition metals' outer s and p shells, and the d shells of Ga to Br and In to I, are correlated in these valence bases with no counterpoise correction, which overbinds their saddles and complexes (by up to 26 kJ/mol, or 39%, in a few tests in MP2).", "thermal_terms": "Ideal gases at 1 bar, of rigid rotors with unscaled harmonic vibrations, each in one conformer. The entropy of modes under about 100 cm⁻¹ is damped by Grimme's formula. All the methods share these terms.", "rates": "Transition-state theory from the free reactants over each saddle, with Eckart's tunnelling. That is in series with their meeting, as hard spheres 5 Å across, and with the products' parting, by detailed balance with such a meeting (or for a single product, with its falling apart at kT/h). They're forward rates, in the limit of high pressure, with any complex in a steady state. An error of 10 kJ/mol changes one eightfold at 300 °C. The shared entropies' error can be tenfold too, and isn't in the spread."}, "known_errors": ["Against measurements on small molecules, ωB97M-V missed three of our five marks. Its reaction enthalpies are off by 7 kJ/mol on average (8%) in 27 cases with no transition metal, which passed, and by 20 (24%) in 14 with one, which missed. Its 16 rates of abstraction are off threefold on average, which passed. Its 12 other rates are off twentyfold, and their changes between like cases by 106%, which missed. The worst are its only two of transition metals: Ti(NMe2)4 with NH3 is ten million times too slow, for no known reason, and Fe(CO)4 with H2, which changes spin, 20,000 times too fast. Its 20 activation energies are off by 7 kJ/mol (42%), which missed. In that order CCSD(T), which lacks that Ti case, is off by 6%, 16%, elevenfold, eightfold and 21%. Four more cases have no calculated rate. Nearly all the rates are of silanes and germanes, and none is of Mo, W, Ru, Rh or Ir, nor of an exchange between centres, a silylation, an addition to an oxo or a transfer of O.", "In 47 random cases with a rate, most of them small, a separate search from other random starts gave one over ten times higher in 1 (2%), by 300,000 times, and over ten times lower in 2.", "DFT refines only the potential's lowest saddle for a stage, unless that fails. "], "molecules": {"TiF4": {"spin": "singlet", "reacting_bonds": ["Ti–F 1.74 Å, order 0.98"], "dipole_D": 0.0, "symmetry_number": 12}, "AlH(CH3)2": {"spin": "singlet", "reacting_bonds": ["Al–H 1.59 Å, order 0.94"], "charges_e": ["Al +0.55"], "dipole_D": 0.75, "symmetry_number": 2}, "TiHF3": {"spin": "singlet", "reacting_bonds": ["Ti–H 1.67 Å, order 0.97"], "dipole_D": 0.28, "symmetry_number": 3}, "Al(CH3)2F": {"spin": "singlet", "reacting_bonds": ["Al–F 1.67 Å, order 1.06"], "charges_e": ["Al +0.65"], "dipole_D": 1.97, "symmetry_number": 2}}, "reaction_enthalpy_at_298_K_kJ_mol": {"ωB97M-V": -5.6, "PW6B95-D3(BJ)": -0.8, "PBE0-D3(BJ)": 5.0, "r²SCAN-D4": 12.2, "CCSD(T)": -4.2, "range": "17.8 kJ/mol, of values near zero", "signs": "differ"}, "of_which_zero_point_kJ_mol": 0.8, "reaction_entropy_at_298_K_J_mol_K": 15.9, "ωB97M-V_reaction_free_energy_at_1_bar_kJ_mol": {"100 °C": -11.5, "200 °C": -13.1, "300 °C": -14.6, "400 °C": -16.1}, "paths": [{"whole_spin": "singlet", "tries": 64, "path": "The lowest found. A lower one may exist.", "stages": [{"no_barrier": "On the potential the free reactants can fall together into an intermediate with both the old and the new bonds with no barrier. ωB97X-D3(BJ) single points at 23 places on that approach, from +1 to -114 kJ/mol over those molecules in their lowest spins, show none over 4 kJ/mol, though one between two of them wouldn't show, and that functional and basis tend to bind more than ωB97M-V does."}, {"no_barrier": "On the potential the free products can fall together into an intermediate with both the old and the new bonds with no barrier. ωB97X-D3(BJ) single points at 25 places on that approach, from +1 to -119 kJ/mol over those molecules in their lowest spins, show none over 4 kJ/mol, though one between two of them wouldn't show, and that functional and basis tend to bind more than ωB97M-V does."}], "lowest_complexes_found": [{"what": "the products' complex", "enthalpy_over_the_free_reactants_at_298_K_kJ_mol": {"ωB97M-V": -122.5, "PW6B95-D3(BJ)": -117.5, "PBE0-D3(BJ)": -106.3, "r²SCAN-D4": -108.0, "range": "16.2 kJ/mol, 14% of their mean size", "signs": "agree"}, "entropy_at_298_K_J_mol_K": -156.2, "parting": ["Ti–F 2.01 Å, order 0.41", "Al–H 3.79 Å, order 0.00"], "forming": ["Ti–H 1.65 Å, order 0.98", "Al–F 1.82 Å, order 0.57"], "other_bonds_between_the_two": ["F–Al 1.85 Å, order 0.52"], "charge_on_the_first_reactants_atoms_e": -0.11}, {"what": "an intermediate with both the old and the new bonds", "enthalpy_over_the_free_reactants_at_298_K_kJ_mol": {"ωB97M-V": -95.7, "PW6B95-D3(BJ)": -100.4, "PBE0-D3(BJ)": -96.5, "r²SCAN-D4": -101.9, "range": "6.2 kJ/mol, 6% of their mean size", "signs": "agree"}, "entropy_at_298_K_J_mol_K": -161.9, "parting": ["Ti–F 2.01 Å, order 0.38", "Al–H 1.77 Å, order 0.37"], "forming": ["Ti–H 1.80 Å, order 0.60", "Al–F 1.80 Å, order 0.60"], "other_bonds_between_the_two": ["Ti–Al 2.88 Å, order 0.21"], "charge_on_the_first_reactants_atoms_e": -0.1}, {"what": "the reactants' complex", "enthalpy_over_the_free_reactants_at_298_K_kJ_mol": {"ωB97M-V": -56.9, "PW6B95-D3(BJ)": -59.9, "PBE0-D3(BJ)": -54.9, "r²SCAN-D4": -63.1, "range": "8.2 kJ/mol, 14% of their mean size", "signs": "agree"}, "entropy_at_298_K_J_mol_K": -169.3, "parting": ["Ti–F 2.03 Å, order 0.37", "Al–H 1.58 Å, order 0.96"], "forming": ["Ti–H 4.00 Å, order 0.00", "Al–F 1.77 Å, order 0.65"], "other_bonds_between_the_two": ["Ti–C 2.22 Å, order 0.76"], "charge_on_the_first_reactants_atoms_e": -0.13}]}], "rates": {"no_saddle": "The methods enter only by the reaction's free energy, so their agreement says nothing of the rate's error.", "°C": [100, 200, 300, 400], "log10_rate_constant_cm3_per_molecule_and_s": {"ωB97M-V": [-9.5, -9.4, -9.4, -9.4], "PW6B95-D3(BJ)": [-9.5, -9.5, -9.4, -9.4], "PBE0-D3(BJ)": [-9.7, -9.6, -9.5, -9.5], "r²SCAN-D4": [-10.4, -10.1, -9.9, -9.7], "CCSD(T)": [-9.5, -9.4, -9.4, -9.4], "range": [0.9, 0.7, 0.5, 0.3]}, "ωB97M-V_log10_chance_per_collision": [0.0, 0.0, 0.0, 0.0], "ωB97M-V_limited_at_300_°C_by": "the reactants' meeting, so this is only a ceiling, and the need to line up can make the real rate far lower"}, "run_times": ["search over shapes, conformers and spins, with the learned potential OrbMol-v2, 4 runs (5 to 10 atoms): 15 to 19 s each on 4 vCPUs (AMD EPYC).", "ωB97X-D3(BJ) relaxations and vibrations, and single points in four functionals, in PySCF (5 atoms): 105 s on 8 vCPUs (AMD EPYC).", "ωB97X-D3(BJ) relaxations and vibrations, and single points in four functionals, in PySCF, 3 runs (5 to 10 atoms): 106 to 127 s each on 4 vCPUs (AMD EPYC).", "search for a reaction's path, with the learned potential OrbMol-v2 (15 atoms): 314 s on 16 vCPUs (AMD EPYC).", "ωB97X-D3(BJ) single points along a path, in PySCF, 2 runs (15 atoms): 367 to 647 s each on 8 vCPUs (AMD EPYC, Intel Xeon).", "ωB97X-D3(BJ) relaxation of a complex, its vibrations, and single points in four functionals, in PySCF, 3 runs (15 atoms): 860 to 1,171 s each on 8 vCPUs (AMD EPYC).", "CCSD(T) in a triple-zeta basis, and MP2 in that and a quadruple-zeta one, in PySCF, 3 runs (5 to 10 atoms): 88 to 176 s each on 8 vCPUs (AMD EPYC).", "CCSD(T) in a triple-zeta basis, and MP2 in that and a quadruple-zeta one, in PySCF (10 atoms): 158 s on 4 vCPUs (AMD EPYC)."]}